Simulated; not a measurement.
{"series": "Adsorption of compounds of C on a free monolayer of WSe₂", "what_changes": "the ligands", "about": "These values are gathered from the members' own records, and the series may have further members that aren't given here. A pair of members is compared in the methods that have both. The methods disagree on it if two put it in opposite orders, each by more than any stated margin, and it's otherwise too close to tell if one is within that margin. Signs are counted likewise. A percentage is null where the mean size is within the margin. Agreement between methods doesn't show that they're right.", "quantities": [{"quantity": "adsorption energy, in eV", "methods_and_checks": ["Plane-wave PAW DFT, with one adsorbate in a periodic slab's cell. A learned potential proposed the poses, r²SCAN+rVV10 relaxed the best, and the other functionals took its lowest structure, which they relaxed again on metals and left as it was elsewhere, so another form may be lower in them. Each value is for the lowest structure found in which the adsorbate stays whole, counted from the clean slab and the free adsorbate, and is negative for binding. A member that reacted in every start, or in effect in its lowest structure, is missing. Reactions weren't searched for and no barrier was calculated, so a member with no remark on a lower product may be only metastable too. Members can also differ in their cell, as each one's coverage shows, and unlike surfaces in their slab's thickness and in how fully they're ended."], "members": [{"member": "CH4", "note": "0.7 per nm²; no bond to the surface; its class is unchecked against measurements", "r²SCAN+rVV10": -0.12, "rev-vdW-DF2": -0.11, "RPBE-D3": -0.15, "HSE06-D3": -0.18, "ωB97M-V": -0.14}, {"member": "CHF3", "note": "0.7 per nm²; no bond to the surface; its class is unchecked against measurements", "r²SCAN+rVV10": -0.19, "rev-vdW-DF2": -0.15, "RPBE-D3": -0.17, "HSE06-D3": -0.21, "ωB97M-V": -0.2}, {"member": "CF4", "note": "0.7 per nm²; no bond to the surface; its class is unchecked against measurements", "r²SCAN+rVV10": -0.18, "rev-vdW-DF2": -0.14, "RPBE-D3": -0.13, "HSE06-D3": -0.18, "ωB97M-V": -0.19}], "agreement": {"margin": 0.05, "all methods": {"on_each_member's_sign": {"agree": 3, "disagree": 0}, "on_each_pair's_order": {"agree": 0, "disagree": 0, "too_close_to_tell": 3}}, "rev-vdW-DF2 against r²SCAN+rVV10": {"on_each_member's_sign": {"agree": 3, "disagree": 0}, "on_each_pair's_order": {"agree": 0, "disagree": 0, "too_close_to_tell": 3}, "mean_difference": 0.03, "mean_absolute_difference_as_percent_of_the_mean_size": 18.4, "mean_absolute_difference_in_changes_between_members_as_percent_of_their_mean_size": null}, "RPBE-D3 against r²SCAN+rVV10": {"on_each_member's_sign": {"agree": 3, "disagree": 0}, "on_each_pair's_order": {"agree": 0, "disagree": 0, "too_close_to_tell": 3}, "mean_difference": 0.0133, "mean_absolute_difference_as_percent_of_the_mean_size": 20.4, "mean_absolute_difference_in_changes_between_members_as_percent_of_their_mean_size": null}, "HSE06-D3 against r²SCAN+rVV10": {"on_each_member's_sign": {"agree": 3, "disagree": 0}, "on_each_pair's_order": {"agree": 0, "disagree": 0, "too_close_to_tell": 3}, "mean_difference": -0.0267, "mean_absolute_difference_as_percent_of_the_mean_size": 16.3, "mean_absolute_difference_in_changes_between_members_as_percent_of_their_mean_size": null}, "ωB97M-V against r²SCAN+rVV10": {"on_each_member's_sign": {"agree": 3, "disagree": 0}, "on_each_pair's_order": {"agree": 1, "disagree": 0, "too_close_to_tell": 2}, "mean_difference": -0.0133, "mean_absolute_difference_as_percent_of_the_mean_size": 8.2, "mean_absolute_difference_in_changes_between_members_as_percent_of_their_mean_size": null}}}]}